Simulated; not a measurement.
{"reaction": "NbI5 + (CH3)2NNH2 → Nb(CH3N(CH3)NH)I4 + HI", "what": "Protolysis in the gas: the CH3N(CH3)NH of (CH3)2NNH2 takes the place of I on Nb, and that leaves with its H.", "about": "One reaction of two uncharged molecules in the gas. The first is a precursor for atomic layer or chemical vapour deposition, a fragment of one or the product of its earlier exchanges, and the other a co-reactant, etchant, by-product or radical that it may meet. Such reactions run where doses overlap, and are only analogues of those on a surface. The reaction was listed by rule, so the same pair may react faster in another way, and its molecules may never have been made. Each is taken as a monomer, though some, such as BH3 and many of Al's, dimerise. Formulas show which atoms are joined, and no multiple bonds.", "method": {"program": "PySCF 2.15.1, in Gaussian basis sets with density fitting. Elements beyond Kr have scalar-relativistic core potentials, and lighter ones no relativity.", "search": "The learned potential OrbMol-v2 searched each molecule's shapes, conformers and spins. It sought the path from random guesses with the bonds half made, and by drawing the free molecules together, and followed each saddle down on both sides. Isomers of one complex are taken to interconvert freely.", "structures": "The lowest few forms of each molecule and the lowest path's saddles were relaxed in ωB97X-D3(BJ), in def2-TZVP with def2-SVP on C and H. So were that path's intermediates, and the reactants' complex and the deepest one where the potential binds them by over 34 kJ/mol, in one whole spin. That functional also gave the harmonic vibrations (by finite differences), the dipoles, the Mayer bond orders and the Hirshfeld charges, whose free atoms are spherical, spin-restricted Hartree–Fock ones.", "energies": "Single points on those structures in def2-TZVPD, with no counterpoise correction. ωB97M-V is the main method, and each molecule has the spin that is lowest in it. Open shells are unrestricted, and so is a singlet saddle, pair's complex or molecule with a partly filled d shell, where ωB97X-D3(BJ) finds that lower. Those states were tested for stability only in that functional, from which the others start. The d⁰ molecules of Cr, Ru and Os were tested too, unless a doubt says otherwise, but are taken as open shells only where all four functionals prefer that by 8 kJ/mol or more, since exact exchange favours it. Other singlet molecules are restricted and untested. r²SCAN has no exact exchange, and usually puts barriers too low. Spin–orbit coupling is left out, but for the levels of free O, OH and halogen atoms, which are from separate first-order PBE0 runs in our DFT code.", "thermal_terms": "Ideal gases at 1 bar, of rigid rotors with unscaled harmonic vibrations, each in one conformer. The entropy of modes under about 100 cm⁻¹ is damped by Grimme's formula. All the methods share these terms.", "rates": "Transition-state theory from the free reactants over each saddle, with Eckart's tunnelling. That is in series with their meeting, as hard spheres 5 Å across, and with the products' parting, by detailed balance with such a meeting (or for a single product, with its falling apart at kT/h). They're forward rates, in the limit of high pressure, with any complex in a steady state. An error of 10 kJ/mol changes one eightfold at 300 °C. The shared entropies' error can be tenfold too, and isn't in the spread."}, "known_errors": ["Against measurements on small molecules, ωB97M-V missed three of our five marks. Its reaction enthalpies are off by 7 kJ/mol on average (8%) in 27 cases with no transition metal, which passed, and by 20 (24%) in 14 with one, which missed. Its 16 rates of abstraction are off threefold on average, which passed. Its 12 other rates are off twentyfold, and their changes between like cases by 106%, which missed. The worst are its only two of transition metals: Ti(NMe2)4 with NH3 is ten million times too slow, for no known reason, and Fe(CO)4 with H2, which changes spin, 20,000 times too fast. Its 20 activation energies are off by 7 kJ/mol (42%), which missed. In that order CCSD(T), which lacks that Ti case, is off by 6%, 16%, elevenfold, eightfold and 21%. Four more cases have no calculated rate. Nearly all the rates are of silanes and germanes, and none is of Mo, W, Ru, Rh or Ir, nor of an exchange between centres, a silylation, an addition to an oxo or a transfer of O.", "In 47 random cases with a rate, most of them small, a separate search from other random starts gave one over ten times higher in 1 (2%), by 300,000 times, and over ten times lower in 2.", "DFT refines only the potential's lowest saddle for a stage, unless that fails. "], "molecules": {"NbI5": {"spin": "singlet", "reacting_bonds": ["Nb–I 2.60 Å, order 1.27"], "charges_e": ["Nb +0.46"], "dipole_D": 0.14, "symmetry_number": 6}, "(CH3)2NNH2": {"spin": "singlet", "reacting_bonds": ["H–N 1.01 Å, order 0.99"], "dipole_D": 1.7, "symmetry_number": 1}, "Nb(CH3N(CH3)NH)I4": {"spin": "singlet", "reacting_bonds": ["Nb–N 1.90 Å, order 1.09; summed over that group's 2 donor atoms, 1.64"], "charges_e": ["Nb +0.57"], "dipole_D": 7.42, "symmetry_number": 1}, "HI": {"spin": "singlet", "reacting_bonds": ["H–I 1.61 Å, order 0.99"], "dipole_D": 0.51, "symmetry_number": 1}}, "reaction_enthalpy_at_298_K_kJ_mol": {"ωB97M-V": -60.9, "PW6B95-D3(BJ)": -35.1, "PBE0-D3(BJ)": -38.2, "r²SCAN-D4": -33.3, "range": "27.6 kJ/mol, 66% of their mean size", "signs": "agree"}, "of_which_zero_point_kJ_mol": -13.4, "reaction_entropy_at_298_K_J_mol_K": -28.6, "ωB97M-V_reaction_free_energy_at_1_bar_kJ_mol": {"100 °C": -50.3, "200 °C": -47.8, "300 °C": -45.6, "400 °C": -43.6}, "paths": [{"whole_spin": "singlet", "tries": 176, "path": "The lowest found. A lower one may exist.", "stages": [{"saddle_between": "the reactants' complex and the products' complex, by descents in DFT", "imaginary_mode_cm-1": "64i", "enthalpy_over_the_free_reactants_at_298_K_kJ_mol": {"ωB97M-V": -10.9, "PW6B95-D3(BJ)": -6.9, "PBE0-D3(BJ)": -14.4, "r²SCAN-D4": -9.2, "range": "7.5 kJ/mol, 72% of their mean size", "signs": "agree"}, "of_which_zero_point_kJ_mol": 3.1, "entropy_at_298_K_J_mol_K": -201.5, "parting": ["Nb–I 4.05 Å, order 0.17", "H–N 1.10 Å, order 0.68"], "forming": ["Nb–N 2.13 Å, order 0.69; summed over that group's 2 donor atoms, 1.12", "H–I 2.14 Å, order 0.45"], "charge_on_the_first_reactants_atoms_e": -0.38, "structure_Å": "Nb 0.00 0.00 0.00; I -2.04 1.69 -0.05; I 0.17 -1.58 2.01; I 1.30 1.88 1.31; I 3.75 -1.50 0.19; I -1.81 -1.65 -1.20; C 0.28 1.03 -2.95; H -0.68 0.52 -2.89; H 0.11 2.12 -2.90; H 0.80 0.78 -3.89; N 1.13 0.66 -1.80; C 2.45 1.33 -1.85; H 2.27 2.41 -1.73; H 2.92 1.12 -2.82; H 3.08 0.96 -1.03; N 1.20 -0.74 -1.59; H 0.84 -1.31 -2.36; H 2.16 -1.07 -1.18"}], "lowest_complexes_found": [{"what": "the reactants' complex", "enthalpy_over_the_free_reactants_at_298_K_kJ_mol": {"ωB97M-V": -95.7, "PW6B95-D3(BJ)": -90.1, "PBE0-D3(BJ)": -87.5, "r²SCAN-D4": -70.2, "range": "25.5 kJ/mol, 30% of their mean size", "signs": "agree"}, "entropy_at_298_K_J_mol_K": -191.2, "parting": ["Nb–I 2.69 Å, order 1.17", "H–N 1.02 Å, order 0.91"], "forming": ["Nb–N 2.22 Å, order 0.52; summed over that group's 2 donor atoms, 0.91", "H–I 3.06 Å, order 0.00"], "charge_on_the_first_reactants_atoms_e": -0.41}]}], "rates": {"°C": [100, 200, 300, 400], "log10_rate_constant_cm3_per_molecule_and_s": {"ωB97M-V": [-15.4, -15.6, -15.7, -15.7], "PW6B95-D3(BJ)": [-16.0, -16.1, -16.1, -16.0], "PBE0-D3(BJ)": [-15.0, -15.2, -15.4, -15.5], "r²SCAN-D4": [-15.7, -15.8, -15.9, -15.9], "range": [1.0, 0.9, 0.7, 0.5]}, "ωB97M-V_log10_chance_per_collision": [-5.9, -6.1, -6.3, -6.3], "ωB97M-V_limited_at_300_°C_by": "a saddle", "ωB97M-V_tunnelling_factor_at_the_highest_saddle": [1.0, 1.0, 1.0, 1.0]}, "doubts": ["Some of these results are doubtful; see the notes after them."], "notes_on_the_results": {"doubts": ["On the potential the singlet saddle's descent towards the products stops in a strained form, about 23 kJ/mol over them. The way between the two wasn't sought, so the barrier may be higher.", "Its highest saddle lies below the free reactants in electronic energy, where transition-state theory overstates the rate. No barrier was sought on the way into the complex before it."]}, "run_times": ["search over shapes, conformers and spins, with the learned potential OrbMol-v2, 4 runs (2 to 16 atoms): 7 to 63 s each on 4 vCPUs (AMD EPYC, Intel Xeon).", "ωB97X-D3(BJ) relaxations and vibrations, and single points in four functionals, in PySCF (6 atoms): 2,190 s on 8 vCPUs (AMD EPYC).", "ωB97X-D3(BJ) relaxations and vibrations, and single points in four functionals, in PySCF, 2 runs (2 to 12 atoms): 11 to 291 s each on 4 vCPUs (AMD EPYC).", "ωB97X-D3(BJ) relaxations and vibrations, and single points in four functionals, in PySCF (16 atoms): 2,341 s on 16 vCPUs (AMD EPYC).", "search for a reaction's path, with the learned potential OrbMol-v2, 2 runs (18 atoms): 561 to 632 s each on 16 vCPUs (AMD EPYC, Intel Xeon).", "ωB97X-D3(BJ) saddle search and vibrations, and single points in four functionals, in PySCF (18 atoms): 9,778 s on 16 vCPUs (AMD EPYC).", "ωB97X-D3(BJ) relaxation of a complex, its vibrations, and single points in four functionals, in PySCF (18 atoms): 5,036 s on 16 vCPUs (AMD EPYC)."]}